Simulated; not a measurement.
{"title": "Diffusion of Ge through IrO₂, as an interstitial", "series": ["Ge in conducting borides, oxides and phosphides, between the sites", "Guests in IrO₂, between the sites"], "method": "Plane-wave PAW DFT in our DFT code, in a neutral periodic cell of the ideal crystal, of fixed size, at 0 K, with no zero-point energy or spin–orbit coupling. The learned potential PET-MAD-S 1.6 proposed starting structures, and gives none of the values. r²SCAN relaxed them with quicker settings: a 2×2×2 k-mesh, a smearing of 0.2 eV, coarser grids, larger cores for a host's late metals, and plane waves that fade out around 390 eV. r²SCAN's energies are single points at those structures, on a 5×5×5 mesh (interpolated from a coarser one) with that cutoff at 570 eV and a search for lower electronic and magnetic states, and are extrapolated from a smearing of 0.1 eV to none. PBEsol, RPBE and optB86b-vdW gave single points on the coarse mesh, with spin only where r²SCAN has moments and with those structures stretched to each one's own lattice, and take r²SCAN's correction for the mesh.", "search": "The potential found 14 forms and tried 59 paths between them. r²SCAN then made 20 relaxations, screened the saddles that could matter by single points, and made 11 climbing-image elastic bands, from bent starts. No saddle's vibrations were calculated. The search lets the guest push out a host atom that stays near, but adds no other defect to the ideal crystal. This is diffusion through the perfect lattice, while in a real film grain boundaries are often much faster.", "definitions": "The migration barrier is the highest saddle of the lowest path found on which the guest can travel without end, over the defect's lowest form. The highest saddle over the guest's own element is the solution energy plus the barrier. The guest comes from diamond-cubic Ge. A relaxation volume is by how much the defect would swell the crystal at a fixed shape (which the bulk modulus also assumes), and directions are on the conventional cell's three axes.", "known_errors": "Interstitials' barriers in compounds haven't been checked against measurements. In tests, a final mesh 1.6 times as dense moved 9 barriers by 0.01 eV on average (0.4% of their size, and 0.03 eV at most), and 21 vacancies' formation energies by 0.03 eV on average (1.4% of their size, and 0.13 eV at most). Cells of twice the size moved 14 barriers by 0.09 eV on average (3.0% of their size, and 0.39 eV at most), and 12 vacancies' formation energies by 0.07 eV on average (2.3% of their size, and 0.29 eV at most). VASP in our DFT code's place moved 7 barriers by 0.01 eV on average (0.3% of their size, and 0.02 eV at most), and 4 vacancies' formation energies by 0.01 eV on average (0.3% of their size, and 0.02 eV at most). The search can miss a lower path or form. Of 53 routes that a test searched again, twice as hard and with other potentials, 4 ended with a saddle or a resting form over 0.1 eV lower, and 2 with one that much higher, by up to 23% of the barrier. ", "host": {"name": "IrO₂", "structure": "rutile", "space_group": "P4_2/mnm (136)", "r²SCAN lattice constants, Å": [4.488, 4.488, 3.161], "r²SCAN bulk modulus, GPa": 305, "supercell": "144 sites, at least 12.69 Å from their images", "formation energy, eV per atom": {"r²SCAN": -0.95, "PBEsol": -0.88, "RPBE": -0.61, "optB86b-vdW": -0.95}, "r²SCAN mean Bader charges, e": {"Ir": 1.86, "O": -0.93}, "r²SCAN chemical potentials, in eV from the pure elements'": {"Ir-rich": {"Ir": 0.0, "O": -1.43}, "O-rich": {"Ir": -2.86, "O": 0.0}}}, "values": {"migration barrier, eV": {"r²SCAN": 0.94, "PBEsol": 1.15, "RPBE": 1.06, "optB86b-vdW": 1.16}, "solution energy, eV": {"r²SCAN": 3.26, "PBEsol": 3.44, "RPBE": 3.25, "optB86b-vdW": 3.32}, "highest saddle over the guest's own element, eV": {"r²SCAN": 4.2, "PBEsol": 4.58, "RPBE": 4.31, "optB86b-vdW": 4.48}, "directions": "That barrier is for travel along [0 0 1] or any equivalent.", "migration barrier in all three dimensions (an upper bound), eV": {"r²SCAN": 1.72, "PBEsol": 1.94, "RPBE": 1.6, "optB86b-vdW": 1.88}, "agreement": "r²SCAN, PBEsol, RPBE and optB86b-vdW put the migration barrier from 0.94 to 1.16 eV, a spread of 23% of r²SCAN's value."}, "rates": {"about": "Each is log₁₀ of a rate in s⁻¹, as ν exp(−E/kT) with that functional's energy. ν is 3.1 THz, the frequency in a sine-shaped well of the limiting hop's r²SCAN height, length and mass. That leaves out the entropy and the number of equivalent hops, which can add two or more decades, and an error of 0.1 eV is 0.75 decades at 400 °C.", "one interstitial's passages over the highest saddle": {"100 °C": {"r²SCAN": -0.3, "PBEsol": -3.0, "RPBE": -1.8, "optB86b-vdW": -3.1}, "400 °C": {"r²SCAN": 5.4, "PBEsol": 3.9, "RPBE": 4.5, "optB86b-vdW": 3.8}, "800 °C": {"r²SCAN": 8.1, "PBEsol": 7.1, "RPBE": 7.5, "optB86b-vdW": 7.1}}}, "the lowest form, in r²SCAN": {"form": "The guest is on a site of Ir, 0.68 Å from its centre. Empty or shared site: O (2.4 Å from the guest). An atom of Ir (2.3 Å from the guest) lies off the sites, 1.87 Å from an atom of O. An atom of O (2.5 Å from the guest) lies off the sites, 1.87 Å from an atom of Ir.", "guest's nearest atoms' distances, Å": {"O": [1.73, 1.78, 1.78]}, "guest's Bader charge, e": 2.23, "guest's Bader volume, Å³": 7.4, "guest's moment, μB": 0.0, "relaxation volume, Å³": 13.5, "atoms around the guest (x y z from it, Å)": "O -1.58 -0.71 0.00; O 0.73 -0.30 -1.60; O 0.73 -0.30 1.60; Ir 0.12 2.30 0.00; O -1.03 1.59 -1.60; O -1.03 1.59 1.60; O 1.88 1.67 0.00; O 1.25 -2.40 0.00; O 3.06 -0.77 0.00; Ir 2.20 -1.63 1.60; Ir 2.20 -1.63 -1.60; Ir -0.13 0.68 -3.15; Ir -0.13 0.68 3.15; Ir -2.40 -1.60 -1.60; Ir -2.40 -1.60 1.60"}, "the highest saddle, in r²SCAN": {"on a hop in which": "the guest moves 1.58 Å", "guest's nearest atoms' distances, Å": {"O": [1.81, 1.81, 2.1, 2.1, 2.11, 2.11]}, "guest's Bader charge, e": 2.24, "guest's Bader volume, Å³": 6.6, "guest's moment, μB": 0.0, "relaxation volume, Å³": 15.1, "atoms around the guest (x y z from it, Å)": "O -0.96 1.54 0.00; O 0.96 -1.53 0.00; O -1.23 -0.77 1.52; O -1.23 -0.77 -1.52; O 1.23 0.78 -1.53; O 1.23 0.78 1.53; Ir 2.43 0.00 0.00; Ir -2.43 0.00 0.00; Ir 0.02 -2.37 -1.62; Ir 0.02 -2.37 1.62; Ir -0.02 2.38 -1.62; Ir -0.02 2.38 1.62; O -0.84 -3.18 0.00; O 0.84 3.18 0.00"}, "path": {"about": "Energies here are r²SCAN's with the quicker settings, over form A, which is the lowest with the final ones. These hops can be repeated without end, and each round advances the guest by 1.58 Å along [0 0 1] on average.", "forms": {"A": {"energy, eV": 0.0, "form": "The guest is on a site of Ir, 0.68 Å from its centre. Empty or shared site: O (2.4 Å from the guest). An atom of Ir (2.3 Å from the guest) lies off the sites, 1.87 Å from an atom of O. An atom of O (2.5 Å from the guest) lies off the sites, 1.87 Å from an atom of Ir."}, "B": {"energy, eV": 0.57, "form": "The guest lies off the sites, 1.81 Å from the nearest."}}, "hops": [{"from": "B", "to": "B", "in which": "the guest moves 1.58 Å", "top, eV": 0.94}]}, "run_times": ["r²SCAN relaxation of the perfect supercell, in our DFT code (144 atoms): 59 s on 16 vCPUs (AMD EPYC).", "r²SCAN single points at the full cutoff, on the fine mesh with a search for lower electronic states, and on the coarse mesh, in our DFT code (144 atoms): 539 s on 32 vCPUs (AMD EPYC).", "single points in PBEsol, RPBE, optB86b-vdW, in our DFT code (144 atoms): 159 s on 8 vCPUs (AMD EPYC).", "relaxations of a reference crystal or molecule in each functional, in our DFT code, 8 runs (1 to 8 atoms): 8 to 46 s each on 8 vCPUs (AMD EPYC, AMD EPYC 9755, Intel Xeon Platinum 8488C).", "a search for forms and paths with the learned potential PET-MAD-S 1.6, which only proposes structures (145 atoms): 1,740 s on 8 vCPUs (AMD EPYC).", "a stretch of the search for the lowest path, which is many r²SCAN relaxations and elastic bands, in our DFT code (145 atoms): 296 s on one H100.", "r²SCAN single points at the full cutoff, on the fine mesh with a search for lower electronic states, and on the coarse mesh, in our DFT code, 4 runs (145 atoms): 52 to 75 s each on one H100.", "single points in PBEsol, RPBE, optB86b-vdW, in our DFT code (145 atoms): 35 s on one H100."]}